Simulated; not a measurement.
{"title": "Ordered monolayers of R–SO₃H (R = phenyl) on bare Ir(111)", "method": "Plane-wave PAW DFT in VASP 6.6.1, at 0 K with no vibrations. rev-vdW-DF2 relaxed the structures, and r²SCAN+rVV10, optB88-vdW and BEEF-vdW are single points on those. The three vdW-DFs use VASP's recommended PAW datasets at 500 eV, and r²SCAN+rVV10 harder ones at 600 eV. The single points have real-space projectors, a dipole correction and on a metal a finer mesh of k-points than the relaxations. Smearing is Gaussian, of 0.15 eV on a metal and otherwise 0.03, and energies are extrapolated to none. At each density, rigid molecules with extended chains were packed from random starts, the learned potential PET-MAD-S with D3 relaxed and varied the best of those, and DFT relaxed the lowest few. The free molecule is the lowest of up to four conformers, with its chain extended. A further search started with a ring lying flat on the face, and kept only layers whose every molecule is bound to it.", "known_errors": "This kind of calculation missed our marks against measured monolayers, each of which was compared at its measured density, or else at the one with the lowest energy per molecule. For 33 layers the change of work function was off by 0.5 to 0.6 eV (69 to 87%, by the functional), mostly too negative, which is about as poor as guessing one value. Only 8 of those were measured from a clean face, and there rev-vdW-DF2 was off by 0.4 eV (56%). The tilts of 22 were off by 23° (109%), mostly too large. The thicknesses of 13 were off by 18%, and the densities of 18 by 19%, both mostly too small. The energies are unchecked. A second, harder search of 55 random layers found a packing over 0.1 eV lower for 3 of them, by up to 0.3 eV (16%). It moved their changes of work function, which depend strongly on the packing, by about 0.14 eV (12%) on average, and by up to 1.6 eV. Finer k-points moved 16 layers' energies by at most 0.02 eV (0.3% on average). The layer is a perfect crystal with at most three molecules in its cell, on a flat face. So small a cell can space the heads unevenly, which overstates a layer's crowding. A real layer has disordered chains, domains and pinholes, and may rebuild the face, as thiolates do on Cu, Ag and Au by binding adatoms. The search started from the stated form of the head, with acidic protons free to move, so another form may be lower. No barrier to forming the layer, or to its falling apart, was calculated. The energies leave out the entropy that a gas loses on binding, and any solvent, so they don't by themselves say which density forms. ", "face": {"name": "bare Ir(111)", "made": "The slab was cut from the bulk crystal, with 4 atomic layers. The lowest 2 are held at the bulk's places. It keeps the lattice constants of r²SCAN+rVV10, and was relaxed again in each layer's own cell."}, "molecule": {"formula": "C₆H₆O₃S", "smiles": "OS(=O)(=O)c1ccccc1", "R": "phenyl"}, "equation": "R–SO₃H → RSO₃* + ½ H₂", "notation": "* marks what is on the face, and a negative energy is downhill from the clean face and the gas. A tilt is from the face's normal, and the thickness runs from the clean face's highest atom to each molecule's highest, both other than H, and is averaged over the cell's molecules. The change of work function is that of the vacuum level over the face, against that under the slab.", "layers": [{"molecules_per_nm²": 5.24, "area_per_molecule_Å²": 19.1, "molecules_in_the_cell": 2, "k_points": "5×9", "energy_of_the_equation_per_molecule_eV": {"rev-vdW-DF2": -1.21, "r²SCAN+rVV10": -1.58, "optB88-vdW": -1.41}, "energy_per_area_in_rev-vdW-DF2_eV_per_nm²": -6.3, "change_of_work_function_eV": {"rev-vdW-DF2": -3.53, "r²SCAN+rVV10": -3.59, "optB88-vdW": -3.48, "BEEF-vdW": -3.35}, "work_function_of_the_clean_slab_eV": {"rev-vdW-DF2": 5.78, "r²SCAN+rVV10": 5.64, "optB88-vdW": 5.77, "BEEF-vdW": 5.71}, "tilt_of_each_tail_degrees": [1, 0], "thickness_Å": 7.2, "each_molecule's_bonds_to_the_face_Å": ["O–Ir 2.24, O–Ir 2.24, O–Ir 2.25", "O–Ir 2.24, O–Ir 2.25, O–Ir 2.25"], "packings_relaxed_with_the_potential": 80, "DFT's_other_packings_above_it_eV_per_molecule": [0.01, 0.1]}, {"molecules_per_nm²": 4.49, "area_per_molecule_Å²": 22.3, "molecules_in_the_cell": 2, "k_points": "5×9", "energy_of_the_equation_per_molecule_eV": {"rev-vdW-DF2": -1.17, "r²SCAN+rVV10": -1.51, "optB88-vdW": -1.36}, "energy_per_area_in_rev-vdW-DF2_eV_per_nm²": -5.2, "change_of_work_function_eV": {"rev-vdW-DF2": -3.36, "r²SCAN+rVV10": -3.4, "optB88-vdW": -3.31, "BEEF-vdW": -3.17}, "work_function_of_the_clean_slab_eV": {"rev-vdW-DF2": 5.79, "r²SCAN+rVV10": 5.64, "optB88-vdW": 5.77, "BEEF-vdW": 5.72}, "tilt_of_each_tail_degrees": [0, 1], "thickness_Å": 7.2, "each_molecule's_bonds_to_the_face_Å": ["O–Ir 2.24, O–Ir 2.26, O–Ir 2.26", "O–Ir 2.24, O–Ir 2.26, O–Ir 2.26"], "packings_relaxed_with_the_potential": 80, "DFT's_other_packings_above_it_eV_per_molecule": [0.01, 0.08]}, {"molecules_per_nm²": 3.93, "area_per_molecule_Å²": 25.5, "molecules_in_the_cell": 2, "k_points": "5×8", "energy_of_the_equation_per_molecule_eV": {"rev-vdW-DF2": -1.17, "r²SCAN+rVV10": -1.46, "optB88-vdW": -1.35}, "energy_per_area_in_rev-vdW-DF2_eV_per_nm²": -4.6, "change_of_work_function_eV": {"rev-vdW-DF2": -3.19, "r²SCAN+rVV10": -3.24, "optB88-vdW": -3.15, "BEEF-vdW": -2.99}, "work_function_of_the_clean_slab_eV": {"rev-vdW-DF2": 5.79, "r²SCAN+rVV10": 5.64, "optB88-vdW": 5.77, "BEEF-vdW": 5.71}, "tilt_of_each_tail_degrees": [1, 1], "thickness_Å": 7.2, "each_molecule's_bonds_to_the_face_Å": ["O–Ir 2.25, O–Ir 2.26, O–Ir 2.27", "O–Ir 2.25, O–Ir 2.26, O–Ir 2.27"], "packings_relaxed_with_the_potential": 80, "DFT's_other_packings_above_it_eV_per_molecule": [0.02, 0.03]}], "between_the_densities": {"molecules_per_nm²_with_the_lowest_energy_per_molecule": {"rev-vdW-DF2": 5.24, "r²SCAN+rVV10": 5.24, "optB88-vdW": 5.24, "BEEF-vdW": 3.93}, "one_density_is_within_0.05_eV_of_the_lowest_in_every_method": false, "energy_of_each_added_molecule_eV": {"from 3.93 to 4.49 per nm²": {"rev-vdW-DF2": -1.1, "r²SCAN+rVV10": -1.8, "optB88-vdW": -1.4, "BEEF-vdW": 0.6}, "from 4.49 to 5.24 per nm²": {"rev-vdW-DF2": -1.5, "r²SCAN+rVV10": -2.0, "optB88-vdW": -1.7, "BEEF-vdW": 0.2}}, "note": "An added molecule's energy is a small difference between two layers, which magnifies their errors several times."}, "structure_of_one_layer": {"molecules_per_nm²": 4.49, "cell_Å": [[-9.488, -2.348, 0.0], [0.0, -4.695, 0.0], [0.0, 0.0, 30.0]], "atoms_Å": ["Ir -2.71 -3.13 1.00 held", "Ir -1.36 -3.91 3.21 held", "Ir 0.01 -4.69 5.42", "Ir -8.15 -3.12 7.63", "Ir 0.00 -3.13 1.00 held", "Ir -8.13 -6.26 3.21 held", "Ir -6.77 -2.35 5.46", "Ir -5.43 -3.13 7.64", "Ir -1.36 -0.78 1.00 held", "Ir 0.00 -1.57 3.21 held", "Ir -8.13 -4.69 5.42", "Ir -6.77 -5.48 7.64", "Ir -6.78 -5.48 1.00 held", "Ir -5.42 -1.57 3.21 held", "Ir -4.07 -2.35 5.42", "Ir -2.68 -3.14 7.62", "Ir -8.13 -3.13 1.00 held", "Ir -6.78 -3.91 3.21 held", "Ir -5.42 -4.69 5.46", "Ir -4.05 -5.47 7.63", "Ir -5.42 -3.13 1.00 held", "Ir -4.07 -3.91 3.21 held", "Ir -2.72 -4.69 5.42", "Ir -1.36 -0.78 7.57", "Ir -4.07 -5.48 1.00 held", "Ir -2.71 -1.57 3.21 held", "Ir -1.36 -2.35 5.42", "Ir -0.03 -3.14 7.62", "O -8.21 -3.27 9.88", "S -8.20 -4.70 10.27", "O -9.44 -5.42 9.86", "O -6.95 -5.40 9.89", "C -8.24 -4.69 12.04", "C -9.04 -5.61 12.72", "C -9.04 -5.59 14.11", "C -8.25 -4.68 14.81", "C -7.45 -3.77 14.11", "C -7.43 -3.77 12.71", "H -9.64 -6.32 12.15", "H -9.65 -6.32 14.66", "H -8.26 -4.67 15.90", "H -6.83 -3.04 14.65", "H -6.83 -3.06 12.15", "O -2.76 -3.07 9.86", "S -4.00 -2.35 10.27", "O -3.99 -0.92 9.88", "O -5.25 -3.05 9.89", "C -3.96 -2.35 12.04", "C -4.77 -1.43 12.72", "C -4.74 -1.42 14.11", "C -3.93 -2.32 14.81", "C -3.14 -3.24 14.11", "C -3.15 -3.26 12.71", "H -5.38 -0.72 12.16", "H -5.35 -0.70 14.66", "H -3.91 -2.31 15.90", "H -2.52 -3.96 14.65", "H -2.55 -3.97 12.14"]}, "run_times": ["rev-vdW-DF2 relaxation of a molecule in VASP, with the learned potential PET-MAD-S choosing the steps (16 atoms): 421 s on 32 vCPUs (Intel Xeon).", "single points of a molecule in VASP, in rev-vdW-DF2, optB88-vdW, BEEF-vdW (16 atoms): 269 s on 32 vCPUs (AMD EPYC).", "single points of a molecule in VASP, in r²SCAN+rVV10 (16 atoms): 225 s on 32 vCPUs (AMD EPYC).", "rev-vdW-DF2 relaxation of a molecule in VASP, with the learned potential PET-MAD-S choosing the steps (2 atoms): 160 s on 8 vCPUs (AMD EPYC).", "single points of a molecule in VASP, in rev-vdW-DF2, optB88-vdW, BEEF-vdW (2 atoms): 206 s on 8 vCPUs (AMD EPYC).", "single points of a molecule in VASP, in r²SCAN+rVV10 (2 atoms): 183 s on 8 vCPUs (AMD EPYC).", "search over packings with the learned potential PET-MAD-S and D3, 6 runs (54 to 62 atoms): 108 to 525 s each on 32 vCPUs (Intel Xeon).", "rev-vdW-DF2 relaxation in VASP, with the learned potential PET-MAD-S choosing the steps, 9 runs (54 to 62 atoms): 674 to 3,998 s each on 32 vCPUs (AMD EPYC, Intel Xeon).", "rev-vdW-DF2 relaxation in VASP, with the learned potential PET-MAD-S choosing the steps, 10 runs (24 to 32 atoms): 561 to 1,521 s each on 16 vCPUs (AMD EPYC, Intel Xeon).", "single points in VASP, in rev-vdW-DF2, optB88-vdW, BEEF-vdW, 7 runs (54 to 62 atoms): 1,991 to 2,688 s each on 32 vCPUs (AMD EPYC, Intel Xeon).", "single points in VASP, in rev-vdW-DF2, optB88-vdW, BEEF-vdW, 7 runs (24 to 32 atoms): 1,215 to 2,816 s each on 16 vCPUs (AMD EPYC, Intel Xeon).", "single points in VASP, in r²SCAN+rVV10, 6 runs (24 to 62 atoms): 2,091 to 6,311 s each on 32 vCPUs (AMD EPYC).", "single points in VASP, in rev-vdW-DF2, with spin, 3 runs (54 to 62 atoms): 1,058 to 1,178 s each on 32 vCPUs (AMD EPYC, Intel Xeon)."]}